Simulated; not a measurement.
{"formula": "Sr3Sc2TeO9", "space_group": "P-3m1", "property": "orbital make-up of the electronic states", "method": {"name": "r²SCAN, with Löwdin's projections of the states", "program": "our DFT code", "known_error": "In our tests on 61 crystals, our DFT code and VASP agreed within 0.05 eV on a centre and 1 point on a share nine times in ten, but another choice of orbitals often changes a share by 10 to 60% of itself, and typically moves a centre by 0.1 eV, or by 0.3 for an early metal's d and 0.7 for a metal's p."}, "notes": ["Our DFT code projects the states on free atoms' orbitals, made orthogonal by Löwdin's method, and our own script averages over energy, so counts and shares are approximate.", "A shell's centre is the mean energy of the middle 80% of its filled states, over all its element's atoms, and its marks are the means around their 10% and 90% points. Its count includes its share of the bonds, so a formally empty shell has one too.", "What a shell has below the lowest energy that is counted, as in the 2s bands of N, O and F, is left out, so its count can be short.", "Energies are from the valence-band top, and states are counted down to −12 eV, or −17 for Te 5s. A shell may have gaps between its marks, so its centre is a mean and needn't be a level. Weight in a distant band can pull a mark far out, and the centre too.", "The shares of the highest filled and the lowest empty state are means over any states that are degenerate with them. Those within 0.3 eV can differ, since a flatter band nearby can outweigh that state.", "The rest of the states lies in shells that aren't named, such as most elements' outer s, or in no orbital, as between the atoms. At the lowest empty state it is so large that the named shells are a poor description. Most metals' empty p shells aren't projected on, so their neighbours' counts and shares take in part of that weight.", "The empty d shell of Sr is projected on for the shares, and not for the counts.", "The d shells of Sr and Sc are wide enough to take in part of the neighbours' states, so their weight in the filled states can be too high.", "These states are calculated without spin–orbit coupling, which would split Te 5p.", "The remaining notes are on the crystal's structure and ground state.", "The gap in r²SCAN is typically 20 to 30% too narrow, by our tests."], "values": {"filled_shells": {"Sc 3d": {"electrons_per_atom": 1.3, "centre_eV": -2.53, "lower_mark_eV": -4.6, "upper_mark_eV": -1.3}, "Te 5s": {"electrons_per_atom": 0.6, "centre_eV": -9.55, "lower_mark_eV": -9.7, "upper_mark_eV": -9.5}, "Te 5p": {"electrons_per_atom": 1.2, "centre_eV": -5.76, "lower_mark_eV": -6.0, "upper_mark_eV": -5.0}, "O 2p": {"electrons_per_atom": 5.1, "centre_eV": -2.22, "lower_mark_eV": -4.8, "upper_mark_eV": -0.7}}, "shares_within_0.3_eV_of_the_valence_band_top_percent": {"O 2p": 96, "Sr 4d": 2, "Sc 3d": 1, "the rest": 1}, "shares_within_0.3_eV_of_the_conduction_band_bottom_percent": {"O 2p": 39, "Te 5s": 32, "Sc 3d": 13, "the rest": 15}, "shares_of_the_highest_filled_state_percent": {"O 2p": 99, "the rest": 1}, "shares_of_the_lowest_empty_state_percent": {"O 2p": 33, "Te 5s": 26, "the rest": 40}}, "structure": {"cell": {"a": 5.71, "c": 7.01}, "sites": [["Sr", "1a", 0, 0, 0], ["Sr", "2d", "1/3", "2/3", 0.3109], ["Sc", "2d", "1/3", "2/3", 0.8385], ["Te", "1b", 0, 0, 0.5], ["O", "3e", 0.5, 0, 0], ["O", "6i", 0.1582, 0.8418, 0.6572]], "relaxed_in": "r²SCAN", "starting_structure": "a guess, made by putting other elements into another crystal's structure, and relaxing or resizing it with learned potentials"}, "ground_state": {"method": "r²SCAN", "program": "our DFT code", "energy_above_hull_meV_per_atom": 0, "magnetic_order": "none"}, "run_times": {"this_property": ["Our DFT code, r²SCAN single point with density of states, 2 runs (15 atoms, 100 k-points, 968-point k-mesh for the density of states): 13 to 18 s each on 16 vCPUs (AMD EPYC).", "Of these, the runs added for the analysis of the shells (methods run: r²SCAN) used 4.8 vCPU-minutes.", "Of these, the runs added for the analysis of the band edges (methods run: r²SCAN) used 3.5 vCPU-minutes.", "A calculation may also rest on runs that weren't added for it."]}}